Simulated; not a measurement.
{"property": "how strain changes a point defect's energies", "host": "α-Al2O3", "formula": "Al2O3", "defect": "Mg on a site of Al paired with Zr on a site of Al", "symbol": "Mg_Al–Zr_Al", "method": "Plane-wave PAW DFT, in a supercell of 190 sites with one k-point away from Γ, Gaussian smearing of 0.01 eV and no symmetry, at 0 K and without vibrations, dispersion or spin–orbit coupling. Each charge starts from its own lowest site, structure and spin, which a search of many sites, rebonded shapes and random moves had found in r²SCAN and HSE06, without strain and with an older build. HSE06 relaxed the atoms to 0.005 eV/Å without strain, and to 0.01 at each strain of the series. DD-r²SCAN, r²SCAN and HSEsol each moved the atoms again, without strain. Each method has its own lattice and elastic constants, and its cutoff's middle is 510 eV in HSE06, 570 eV in DD-r²SCAN, 570 eV in r²SCAN and 570 eV in HSEsol. DD-r²SCAN is a dielectric-dependent global hybrid on r²SCAN, whose 32.2% of exact exchange is the inverse of r²SCAN's optical permittivity. G₀W₀ gives only the slope of the host's gap, on r²SCAN's orbitals and lattice and among 4×4×4 k-points. Each relaxed cell was searched for lower electronic states, with an open shell's net spin held. A strained one starts from the unstrained structure and magnetic order, so another form may come lower under strain. Dipoles come from the stress less the perfect supercell's, averaged over the defect's own symmetry. Charged formation energies have Kumagai and Oba's correction, with r²SCAN's static permittivity and its slope in the strain. Their dipoles take the band edge's own slope, in place of the program's estimated offset.", "known_error": "Against measurements, and as a share of their mean size, HSE06 missed the volumes of 12 dopants in Si, Ge, GaAs and diamond by 20% on average, the pressure shifts of 16 levels in Si, Ge, GaAs and InP by 19%, and the traceless dipoles of 6 defects in Si and diamond by 26%, with every clear sign right. Most of those levels' shifts are largely the band's own. No other host was checked, and so no oxide or nitride.", "definitions": "Strain and stress are positive in tension. The conventional cell's a lies along x and its b in the plane of x and y, and tensors are listed as xx, yy, zz, yz, xz and xy. The elastic dipole is minus the formation energy's slope in the strain, with the atoms' chemical potentials fixed. The relaxation volume is that energy's slope in the pressure, where 1 Å³ is 6.24 meV/GPa. It's the crystal's change of volume at a fixed number of sites. An atom's listed neighbours are only its nearest, and may leave out bonds that are over about a tenth longer. A charged defect's values depend on where its electrons go, and have the Fermi level tied to the valence band's top unless they name the conduction band. Where a strain splits either edge, dipoles and slopes take its mean, while the series takes the highest valence state and the lowest conduction one. Under biaxial strain the crystal is a film on the named plane with a free face, and under uniaxial stress a bar along the named direction with free sides, both by linear elasticity. Slopes are for the printed orientation under each equivalent plane or direction. The series takes at each sign the one that lowers the energy most, as if the defect could turn. Each charge is oriented and turned by itself, so the difference of two charges' printed slopes needn't be a level's. The values hold only for the printed form and its copies under the host's symmetry. Any form on an unlike site or along an unlike bond wasn't strained, though it can lie close in energy and have slopes of the other sign.", "notes": ["By the search it can also take the charge -2, at which it wasn't strained.", "All the methods share a supercell and k-point that needn't have the host's symmetry. Where an unpaired electron has nearly equal orbitals to choose from, that can pick one or turn the dipole.", "r²SCAN has no value for the charge +1, since its spin was shared out differently."], "host_crystal": {"space_group": "R-3c", "a_b_c_Å": {"HSE06": [4.753, 4.753, 12.98], "DD-r²SCAN": [4.719, 4.719, 12.89], "r²SCAN": [4.759, 4.759, 12.996], "HSEsol": [4.73, 4.73, 12.906]}, "volume_per_atom_Å3": {"HSE06": 8.46, "DD-r²SCAN": 8.29, "r²SCAN": 8.5, "HSEsol": 8.34}, "bulk_modulus_GPa": {"HSE06": 258, "DD-r²SCAN": 277, "r²SCAN": 255, "HSEsol": 266}, "elastic_constants_in_HSE06_GPa": {"C11": 500, "C12": 166, "C13": 121, "C14": 21, "C24": -21, "C33": 503, "C44": 150, "C56": 21, "C66": 167}, "band_gap_eV": {"HSE06": 8.17, "DD-r²SCAN": 10.51, "r²SCAN": 7.15, "HSEsol": 8.29}, "gap_under_pressure_meV_per_GPa": {"HSE06": 51.3, "DD-r²SCAN": 50.2, "r²SCAN": 49.6, "HSEsol": 49.6, "G₀W₀": 56.8}, "dipole_to_add_per_unit_charge_for_the_conduction_band_in_HSE06_eV": [17.6, 17.6, 5.3, 0.0, 0.0, 0.0]}, "states": [{"charge": 1, "net_spin_μB": 1, "structure_in_HSE06": {"point_group_within_0.04_Å": "1", "in_words": "One Zr has 6 O at 1.97 to 2.17 Å, 1 Al at 2.85 Å and 1 Mg at 2.85 Å, and lies 0.15 Å from a site of Al, which in the perfect crystal has 6 neighbours at a mean 1.91 Å. One Mg has 3 O at 1.89 to 1.93 Å and 2 O at 2.10 to 2.11 Å, and lies 0.17 Å from a site of Al, which in the perfect crystal has 6 neighbours at a mean 1.91 Å. The host's other largest moves are O by 0.30 Å. The largest moments, in μB, are 0.56 on O and 0.28 on O.", "nearest_atoms_Å": ["Zr 0.01 1.37 -0.40", "Mg -0.01 -1.37 0.39", "O -0.98 -2.83 1.09", "O 1.78 -1.47 1.09", "O -0.77 0.23 1.17", "O -1.82 1.51 -1.12", "O 0.85 -0.24 -1.17", "O 1.00 2.94 -1.12", "O -1.44 -1.36 -1.15", "O 1.51 1.45 1.11", "O -0.78 2.73 1.10", "O 0.87 -2.76 -1.30", "Al -0.02 1.42 2.45", "O 1.48 -4.04 -3.20"]}, "Bader_charges_and_volumes_in_HSE06": "Zr +2.70 e and 9.3 Å³; Mg +1.74 e and 4.3 Å³; the perfect host's Al +2.59 e and 3.1 Å³; the perfect host's O -1.72 e and 12.0 Å³", "elastic_dipole_eV": {"HSE06": [25.2, 23.4, 25.9, -0.9, 1.5, 0.3], "DD-r²SCAN": [26.4, 26.1, 28.1, 0.8, 2.0, -0.2], "HSEsol": [25.4, 23.3, 25.5, -1.1, 1.4, 0.3]}, "relaxation_volume_Å3": {"HSE06": 15.5, "DD-r²SCAN": 15.6, "HSEsol": 14.9}, "relaxation_volume_with_the_Fermi_level_at_the_conduction_band_Å3": {"HSE06": 23.7, "DD-r²SCAN": 23.6, "HSEsol": 22.9}, "slopes_of_the_formation_energy": {"meV_per_%_of_biaxial_strain": {"(0 0 1)": {"HSE06": -360, "DD-r²SCAN": -390, "HSEsol": -359}}, "meV_per_%_of_strain_under_uniaxial_stress": {"[1 0 0]": {"HSE06": -140, "DD-r²SCAN": -138, "HSEsol": -142}, "[0 1 0]": {"HSE06": -119, "DD-r²SCAN": -143, "HSEsol": -117}, "[1 1 0]": {"HSE06": -120, "DD-r²SCAN": -132, "HSEsol": -121}}}}, {"charge": 0, "net_spin_μB": 0, "structure_in_HSE06": {"point_group_within_0.1_Å": "1", "in_words": "One Zr has 6 O at 1.95 to 2.17 Å, and lies on a site of Al, which in the perfect crystal has 6 neighbours at a mean 1.91 Å. One Mg has 6 O at 1.90 to 2.13 Å and 2 Al at 2.72 to 2.74 Å, and lies on a site of Al, which in the perfect crystal has 6 neighbours at a mean 1.91 Å.", "nearest_atoms_Å": ["Zr -0.01 1.40 -0.35", "Mg 0.01 -1.40 0.35", "O -1.01 -2.79 1.14", "O 1.78 -1.42 1.13", "O 0.86 -0.15 -1.16", "O -1.83 1.56 -1.10", "O -0.76 0.24 1.20", "O 0.99 2.96 -1.09", "O 0.76 -2.63 -1.13", "O -1.48 -1.28 -1.11", "O 1.51 1.49 1.14", "O -0.79 2.77 1.14", "Al 0.02 -1.35 -2.37", "Al 2.37 -2.66 -0.23"]}, "Bader_charges_and_volumes_in_HSE06": "Zr +2.70 e and 9.3 Å³; Mg +1.74 e and 4.2 Å³", "elastic_dipole_eV": {"HSE06": [25.4, 23.7, 20.4, 0.7, -0.8, -0.5], "DD-r²SCAN": [27.3, 25.4, 21.5, 0.7, -0.9, -0.6], "r²SCAN": [25.5, 23.7, 20.1, 0.7, -0.8, -0.6], "HSEsol": [25.6, 23.8, 20.1, 0.7, -0.8, -0.6]}, "relaxation_volume_Å3": {"HSE06": 14.4, "DD-r²SCAN": 14.3, "r²SCAN": 14.4, "HSEsol": 13.9}, "slopes_of_the_formation_energy": {"meV_per_%_of_biaxial_strain": {"(0 0 1)": {"HSE06": -393, "DD-r²SCAN": -423, "r²SCAN": -397, "HSEsol": -393}}, "meV_per_%_of_strain_under_uniaxial_stress": {"[1 0 0]": {"HSE06": -148, "DD-r²SCAN": -160, "r²SCAN": -150, "HSEsol": -149}, "[0 1 0]": {"HSE06": -137, "DD-r²SCAN": -149, "r²SCAN": -141, "HSEsol": -139}, "[1 1 0]": {"HSE06": -128, "DD-r²SCAN": -138, "r²SCAN": -129, "HSEsol": -128}}}}, {"charge": -1, "net_spin_μB": 1, "structure_in_HSE06": {"point_group_within_0.04_Å": "1", "in_words": "One Zr has 6 O at 1.97 to 2.21 Å, 1 Al at 2.81 Å and 1 Mg at 2.83 Å, and lies 0.16 Å from a site of Al, which in the perfect crystal has 6 neighbours at a mean 1.91 Å. One Mg has 6 O at 1.91 to 2.12 Å and 3 Al at 2.72 to 2.75 Å, and lies on a site of Al, which in the perfect crystal has 6 neighbours at a mean 1.91 Å. The largest moments, in μB, are 0.70 on Zr.", "nearest_atoms_Å": ["Zr 0.02 1.37 -0.35", "Mg -0.02 -1.37 0.35", "O -1.03 -2.78 1.14", "O 1.75 -1.43 1.13", "O 0.85 -0.21 -1.19", "O -0.81 0.21 1.25", "O 1.03 3.03 -1.11", "O -1.92 1.58 -1.11", "O 0.74 -2.65 -1.12", "O -1.51 -1.30 -1.11", "O 1.53 1.50 1.20", "O -0.81 2.76 1.15", "Al 0.00 -1.36 -2.37", "Al 2.34 -2.66 -0.23", "Al -2.39 -2.66 -0.22", "Al -0.05 1.44 2.45"]}, "Bader_charges_and_volumes_in_HSE06": "Zr +2.17 e and 10.9 Å³; Mg +1.74 e and 4.2 Å³", "elastic_dipole_eV": {"HSE06": [32.7, 30.2, 19.0, -0.2, -1.6, 0.3], "DD-r²SCAN": [34.9, 32.3, 20.3, -0.2, -1.6, 0.2], "r²SCAN": [32.7, 30.1, 18.3, -0.2, -1.6, 0.2], "HSEsol": [32.7, 30.3, 18.3, -0.2, -1.6, 0.3]}, "relaxation_volume_Å3": {"HSE06": 16.8, "DD-r²SCAN": 16.7, "r²SCAN": 16.8, "HSEsol": 16.2}, "relaxation_volume_with_the_Fermi_level_at_the_conduction_band_Å3": {"HSE06": 8.6, "DD-r²SCAN": 8.7, "r²SCAN": 8.8, "HSEsol": 8.2}, "slopes_of_the_formation_energy": {"meV_per_%_of_biaxial_strain": {"(0 0 1)": {"HSE06": -538, "DD-r²SCAN": -574, "r²SCAN": -542, "HSEsol": -539}}, "meV_per_%_of_strain_under_uniaxial_stress": {"[1 0 0]": {"HSE06": -205, "DD-r²SCAN": -220, "r²SCAN": -209, "HSEsol": -206}, "[0 1 0]": {"HSE06": -174, "DD-r²SCAN": -189, "r²SCAN": -177, "HSEsol": -176}, "[1 1 0]": {"HSE06": -186, "DD-r²SCAN": -199, "r²SCAN": -188, "HSEsol": -187}}}}], "levels": [{"transition": "(+1/0)", "above_the_valence_band_eV": {"HSE06": 0.39, "DD-r²SCAN": 1.33, "HSEsol": 0.35}, "growth_of_its_distance_from_the_valence_band_meV_per_GPa": {"HSE06": -7, "DD-r²SCAN": -8, "HSEsol": -7}, "growth_of_its_distance_from_the_conduction_band_meV_per_GPa": {"HSE06": 58, "DD-r²SCAN": 59, "HSEsol": 56}}, {"transition": "(0/-1)", "above_the_valence_band_eV": {"HSE06": 6.58, "DD-r²SCAN": 7.65, "r²SCAN": 5.83, "HSEsol": 6.65}, "growth_of_its_distance_from_the_valence_band_meV_per_GPa": {"HSE06": 15, "DD-r²SCAN": 15, "r²SCAN": 15, "HSEsol": 14}, "growth_of_its_distance_from_the_conduction_band_meV_per_GPa": {"HSE06": 36, "DD-r²SCAN": 35, "r²SCAN": 35, "HSEsol": 35}}], "agreement_of_the_methods": "Each of the defect's volumes and slopes has 3 to 4 methods. Of the 21 that aren't close to zero, they agree on every sign, and their range is a median 7% of the largest size. They agree on the order of the charges' volumes.", "series_in_HSE06": {"hydrostatic_pressure": {"volume_change_%": [-1.5, 0.0, 1.5], "pressure_GPa": [3.99, 0.0, -3.74], "band_gap_eV": [8.369, 8.17, 7.973], "charge_+1": {"change_in_formation_energy_meV": [375, 0, -368], "the_same_at_the_conduction_band_meV": [574, 0, -565], "mean_distance_from_Zr_to_its_6_nearest_O_Å": [2.049, 2.055, 2.061], "mean_distance_from_Mg_to_its_5_nearest_O_Å": [1.976, 1.989, 2.003]}, "charge_0": {"change_in_formation_energy_meV": [350, 0, -343], "mean_distance_from_Zr_to_its_6_nearest_O_Å": [2.045, 2.051, 2.057], "mean_distance_from_Mg_to_its_5_nearest_O_Å": [1.984, 1.996, 2.008]}, "charge_-1": {"change_in_formation_energy_meV": [409, 0, -401], "mean_distance_from_Zr_to_its_5_nearest_O_Å": [2.084, 2.093, 2.101], "mean_distance_from_Mg_to_its_6_nearest_O_Å": [2.01, 2.023, 2.037]}, "(+1/0)_above_the_valence_band_eV": [0.363, 0.388, 0.413], "(0/-1)_above_the_valence_band_eV": [6.637, 6.578, 6.52]}, "biaxial_strain_on_(0 0 1)": {"strain_%": [-2.0, -1.0, 0.0, 1.0, 2.0], "stress_GPa": [-13.01, -6.29, 0.0, 5.88, 11.37], "volume_change_per_unit_strain": 1.52, "band_gap_eV": [8.594, 8.408, 8.17, 7.843, 7.519], "rise_of_the_valence_top_beyond_its_mean_slope_meV": [222, 88, 0, -2, -6], "charge_+1": {"change_in_formation_energy_meV": [942, 448, 0, -359, -719], "the_same_at_the_conduction_band_meV": [1366, 686, 0, -686, -1370], "mean_distance_from_Zr_to_its_6_nearest_O_Å": [2.037, 2.046, 2.055, 2.064, 2.072], "mean_distance_from_Mg_to_its_5_nearest_O_Å": [1.965, 1.977, 1.989, 2.002, 2.016]}, "charge_0": {"change_in_formation_energy_meV": [798, 396, 0, -390, -773], "mean_distance_from_Zr_to_its_6_nearest_O_Å": [2.034, 2.042, 2.051, 2.06, 2.068], "mean_distance_from_Mg_to_its_5_nearest_O_Å": [1.968, 1.982, 1.996, 2.011, 2.025]}, "charge_-1": {"change_in_formation_energy_meV": [855, 451, 0, -536, -1066], "mean_distance_from_Zr_to_its_5_nearest_O_Å": [2.073, 2.083, 2.093, 2.103, 2.112], "mean_distance_from_Mg_to_its_6_nearest_O_Å": [1.999, 2.011, 2.023, 2.036, 2.049]}, "(+1/0)_above_the_valence_band_eV": [0.244, 0.336, 0.388, 0.357, 0.334], "(0/-1)_above_the_valence_band_eV": [6.635, 6.633, 6.578, 6.432, 6.285]}, "uniaxial_stress_along_[1 0 0]_unless_another_is_named": {"strain_%": [-1.0, 0.0, 1.0], "stress_GPa": [-4.3, 0.0, 4.23], "volume_change_per_unit_strain": 0.53, "band_gap_eV": [8.242, 8.17, 8.053], "rise_of_the_valence_top_beyond_its_mean_slope_meV": [40, 0, 0], "charge_+1": {"direction": ["[0 1 0]", null, "[1 0 0]"], "change_in_formation_energy_meV": [155, 0, -145], "the_same_at_the_conduction_band_meV": [227, 0, -262], "mean_distance_from_Zr_to_its_6_nearest_O_Å": [2.051, 2.055, 2.058], "mean_distance_from_Mg_to_its_5_nearest_O_Å": [1.987, 1.989, 1.997]}, "charge_0": {"direction": ["[1 1 0]", null, "[1 0 0]"], "change_in_formation_energy_meV": [126, 0, -149], "mean_distance_from_Zr_to_its_6_nearest_O_Å": [2.049, 2.051, 2.054], "mean_distance_from_Mg_to_its_5_nearest_O_Å": [1.992, 1.996, 2.001]}, "charge_-1": {"direction": ["[0 1 0]", null, "[1 0 0]"], "change_in_formation_energy_meV": [133, 0, -209], "mean_distance_from_Zr_to_its_5_nearest_O_Å": [2.09, 2.093, 2.098], "mean_distance_from_Mg_to_its_6_nearest_O_Å": [2.02, 2.023, 2.029]}, "(+1/0)_above_the_valence_band_eV": [0.36, 0.388, 0.384], "(0/-1)_above_the_valence_band_eV": [6.585, 6.578, 6.518]}}, "run_times": ["HSE06 relaxation and search for lower states of the perfect supercell, in the DFT code (190 atoms): 35 s on one H200.", "HSE06 relaxation and search for lower states, in the DFT code, 3 runs (190 atoms): 34 to 53 s each on one H100.", "HSE06 relaxations and searches for lower states under strain of the perfect supercell, in the DFT code (190 atoms): 43 s on one H100.", "HSE06 relaxations and searches for lower states under strain of the perfect supercell, in the DFT code, 4 runs (190 atoms): 38 to 74 s each on one H200.", "HSE06 relaxations and searches for lower states under strain, in the DFT code, 3 runs (190 atoms): 174 to 249 s each on one H100.", "DD-r²SCAN relaxation and search for lower states of the perfect supercell, in the DFT code (190 atoms): 36 s on one H200.", "DD-r²SCAN relaxation and search for lower states, in the DFT code, 3 runs (190 atoms): 37 to 58 s each on one H100.", "r²SCAN relaxation and search for lower states of the perfect supercell, in the DFT code (190 atoms): 118 s on 8 vCPUs (AMD EPYC).", "r²SCAN relaxation and search for lower states, in the DFT code, 3 runs (190 atoms): 180 to 485 s each on 8 vCPUs (AMD EPYC 9755).", "HSEsol relaxation and search for lower states of the perfect supercell, in the DFT code (190 atoms): 35 s on one H200.", "HSEsol relaxation and search for lower states, in the DFT code, 3 runs (190 atoms): 37 to 52 s each on one H100."]}